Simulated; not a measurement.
{"series": "Wet etching by OH⁻, with 2 further water molecules: Si–NHSiH₃, with OH or F on the centre", "what_changes": "the number of F groups on the centre", "about": "These values are gathered from the members' own records, and the series may have further members that aren't given here. A pair of members is compared in the methods that have both. The methods disagree on it if two put it in opposite orders, each by more than any stated margin, and it's otherwise too close to tell if one is within that margin. Signs are counted likewise. A percentage is null where the mean size is within the margin. Agreement between methods doesn't show that they're right.", "quantities": [{"quantity": "the free-energy barrier at 25 °C, in kJ/mol, as the largest rise from the separate reactants, their complex or an intermediate", "methods_and_checks": ["Each cluster is a free molecule, whose name gives the bond that breaks after a dash, or as atoms 1 and 2 of its SMILES, and one step's rate isn't a film's etch rate. The functionals' values are def2-TZVPD single points by PySCF 2.15.1, in SMD water unless another continuum is named, on B3LYP-D4's structures, which a learned potential proposed, and with B3LYP-D4's vibrations. Any CCSD(T) is Psi4 1.11's DLPNO, with MP2's correction to the basis limit and ωB97M-V's solvation. The separate reactants are the cluster alone, and the etchant with its waters, each at 1 mol/L but for water, which is pure. Every method's barrier is along the path whose top is the lowest found by ωB97M-V, though it may start from a minimum beside that path, and every method's highest free energy is on that same path, which needn't be the lowest by the other methods. These calculations missed their check against measurements. ωB97M-V's barriers are 13 kJ/mol (17%) off on average for molecules in water, and order 49 of 53 clearly different pairs rightly, but its differences are about as far off as the measured ones are large. Against films' etch rates it's 27 kJ/mol (30%) off for Si, Ge and their compounds, and 44 (54%) too low for metals' oxides. It orders only 24 of 35 clear pairs of films rightly, and wrongly makes nitride faster than silica in dilute HF, and Ge slower than Si in H₂O₂.", "Water's own path also runs in such a bath, so a barrier above water's doesn't mean that this etchant slows the step."], "members": [{"member": "Si(OH)₃–NHSiH₃", "note": "Associative. Its record lists a doubt.", "ωB97M-V": 53.4, "PBE0-D3(BJ)": 56.3, "r²SCAN-D4": 51.1, "LC-ωPBE-D3(BJ)": 53.1, "CCSD(T)": 56.9, "ωB97M-V in C-PCM": 53.7}, {"member": "SiF₃–NHSiH₃", "note": "Associative.", "ωB97M-V": 63.8, "PBE0-D3(BJ)": 52.2, "r²SCAN-D4": 49.3, "LC-ωPBE-D3(BJ)": 57.9, "CCSD(T)": 64.4, "ωB97M-V in C-PCM": 64.0}], "agreement": {"margin": 4.0, "all methods": {"on_each_member's_sign": {"agree": 2, "disagree": 0}, "on_each_pair's_order": {"agree": 0, "disagree": 1}}, "PBE0-D3(BJ) against ωB97M-V": {"on_each_member's_sign": {"agree": 2, "disagree": 0}, "on_each_pair's_order": {"agree": 0, "disagree": 1}, "mean_difference": -4.35, "mean_absolute_difference_as_percent_of_the_mean_size": 12.4, "mean_absolute_difference_in_changes_between_members_as_percent_of_their_mean_size": 139.4}, "r²SCAN-D4 against ωB97M-V": {"on_each_member's_sign": {"agree": 2, "disagree": 0}, "on_each_pair's_order": {"agree": 0, "disagree": 0, "too_close_to_tell": 1}, "mean_difference": -8.4, "mean_absolute_difference_as_percent_of_the_mean_size": 14.3, "mean_absolute_difference_in_changes_between_members_as_percent_of_their_mean_size": 117.3}, "LC-ωPBE-D3(BJ) against ωB97M-V": {"on_each_member's_sign": {"agree": 2, "disagree": 0}, "on_each_pair's_order": {"agree": 1, "disagree": 0}, "mean_difference": -3.1, "mean_absolute_difference_as_percent_of_the_mean_size": 5.3, "mean_absolute_difference_in_changes_between_members_as_percent_of_their_mean_size": 53.8}, "CCSD(T) against ωB97M-V": {"on_each_member's_sign": {"agree": 2, "disagree": 0}, "on_each_pair's_order": {"agree": 1, "disagree": 0}, "mean_difference": 2.05, "mean_absolute_difference_as_percent_of_the_mean_size": 3.5, "mean_absolute_difference_in_changes_between_members_as_percent_of_their_mean_size": 27.9}, "ωB97M-V in C-PCM against ωB97M-V": {"on_each_member's_sign": {"agree": 2, "disagree": 0}, "on_each_pair's_order": {"agree": 1, "disagree": 0}, "mean_difference": 0.25, "mean_absolute_difference_as_percent_of_the_mean_size": 0.4, "mean_absolute_difference_in_changes_between_members_as_percent_of_their_mean_size": 1.0}}}, {"quantity": "the path's highest free energy above the separate reactants at 25 °C, in kJ/mol", "methods_and_checks": ["Each cluster is a free molecule, whose name gives the bond that breaks after a dash, or as atoms 1 and 2 of its SMILES, and one step's rate isn't a film's etch rate. The functionals' values are def2-TZVPD single points by PySCF 2.15.1, in SMD water unless another continuum is named, on B3LYP-D4's structures, which a learned potential proposed, and with B3LYP-D4's vibrations. Any CCSD(T) is Psi4 1.11's DLPNO, with MP2's correction to the basis limit and ωB97M-V's solvation. The separate reactants are the cluster alone, and the etchant with its waters, each at 1 mol/L but for water, which is pure. Every method's barrier is along the path whose top is the lowest found by ωB97M-V, though it may start from a minimum beside that path, and every method's highest free energy is on that same path, which needn't be the lowest by the other methods. These calculations missed their check against measurements. ωB97M-V's barriers are 13 kJ/mol (17%) off on average for molecules in water, and order 49 of 53 clearly different pairs rightly, but its differences are about as far off as the measured ones are large. Against films' etch rates it's 27 kJ/mol (30%) off for Si, Ge and their compounds, and 44 (54%) too low for metals' oxides. It orders only 24 of 35 clear pairs of films rightly, and wrongly makes nitride faster than silica in dilute HF, and Ge slower than Si in H₂O₂.", "Water's own path also runs in such a bath, so a barrier above water's doesn't mean that this etchant slows the step."], "members": [{"member": "Si(OH)₃–NHSiH₃", "ωB97M-V": 34.1, "PBE0-D3(BJ)": 34.6, "r²SCAN-D4": 27.6, "LC-ωPBE-D3(BJ)": 37.1, "CCSD(T)": 36.4, "ωB97M-V in C-PCM": 28.5}, {"member": "SiF₃–NHSiH₃", "ωB97M-V": 20.7, "PBE0-D3(BJ)": 21.0, "r²SCAN-D4": 15.2, "LC-ωPBE-D3(BJ)": 25.1, "CCSD(T)": 23.2, "ωB97M-V in C-PCM": 12.6}], "agreement": {"margin": 4.0, "all methods": {"on_each_member's_sign": {"agree": 2, "disagree": 0}, "on_each_pair's_order": {"agree": 1, "disagree": 0}}, "PBE0-D3(BJ) against ωB97M-V": {"on_each_member's_sign": {"agree": 2, "disagree": 0}, "on_each_pair's_order": {"agree": 1, "disagree": 0}, "mean_difference": 0.4, "mean_absolute_difference_as_percent_of_the_mean_size": 1.5, "mean_absolute_difference_in_changes_between_members_as_percent_of_their_mean_size": 1.5}, "r²SCAN-D4 against ωB97M-V": {"on_each_member's_sign": {"agree": 2, "disagree": 0}, "on_each_pair's_order": {"agree": 1, "disagree": 0}, "mean_difference": -6.0, "mean_absolute_difference_as_percent_of_the_mean_size": 21.9, "mean_absolute_difference_in_changes_between_members_as_percent_of_their_mean_size": 7.5}, "LC-ωPBE-D3(BJ) against ωB97M-V": {"on_each_member's_sign": {"agree": 2, "disagree": 0}, "on_each_pair's_order": {"agree": 1, "disagree": 0}, "mean_difference": 3.7, "mean_absolute_difference_as_percent_of_the_mean_size": 13.5, "mean_absolute_difference_in_changes_between_members_as_percent_of_their_mean_size": 10.4}, "CCSD(T) against ωB97M-V": {"on_each_member's_sign": {"agree": 2, "disagree": 0}, "on_each_pair's_order": {"agree": 1, "disagree": 0}, "mean_difference": 2.4, "mean_absolute_difference_as_percent_of_the_mean_size": 8.8, "mean_absolute_difference_in_changes_between_members_as_percent_of_their_mean_size": 1.5}, "ωB97M-V in C-PCM against ωB97M-V": {"on_each_member's_sign": {"agree": 2, "disagree": 0}, "on_each_pair's_order": {"agree": 1, "disagree": 0}, "mean_difference": -6.85, "mean_absolute_difference_as_percent_of_the_mean_size": 25.0, "mean_absolute_difference_in_changes_between_members_as_percent_of_their_mean_size": 18.7}}}]}